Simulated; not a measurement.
{"formula": "Y2AsSe", "space_group": "I4_1/amd", "property": "Bader charges", "method": {"name": "r²SCAN, with Bader's analysis of the density", "program": "our DFT code", "known_error": "In our tests on over 100 crystals, our DFT code's and VASP's mean charges of an element differed by 0.01 e in the median, and by about 0.3 e at most, in perchlorates, where our DFT code's match a calculation with all the electrons."}, "notes": ["A Bader charge is not an oxidation state: in a salt it's usually smaller, and in an alloy it also counts how the atoms share the space.", "Our own script averages the atoms' charges, and gives any maximum of the density on a bond between two like atoms of a non-metal or metalloid to those atoms.", "Electrons between the atoms, as in an electride, count as an atom's unless the density has a maximum there."], "structure": {"origin_choice": 2, "cell": {"a": 5.784, "c": 11.619}, "sites": [["Y", "8e", 0, 0.25, 0.1188], ["As", "4a", 0, 0.75, 0.125], ["Se", "4b", 0, 0.25, 0.375]], "relaxed_in": "r²SCAN", "starting_structure": "a guess, made by putting other elements into another crystal's structure, and relaxing or resizing it with learned potentials"}, "values": {"mean_charges_e": {"Y": 1.77, "As": -1.98, "Se": -1.56}, "mean_basin_volumes_Å3": {"Y": 15.8, "As": 33.6, "Se": 31.9}}, "ground_state": {"method": "r²SCAN", "program": "our DFT code", "energy_above_hull_meV_per_atom": 0, "magnetic_order": "none"}, "run_times": {"this_property": ["Our DFT code, r²SCAN single point with Bader charges (8 atoms, 432 k-points): 15 s on 4 vCPUs (AMD EPYC)."]}}